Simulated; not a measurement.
{"reaction": "WH2Cp2 + OH → WHCp2 + H2O", "what": "Abstraction in the gas: OH takes H from W.", "abbreviations": {"Cp": "cyclopentadienyl, C5H5"}, "about": "One reaction of two uncharged molecules in the gas. The first is a precursor for atomic layer or chemical vapour deposition, a fragment of one or the product of its earlier exchanges, and the other a co-reactant, etchant, by-product or radical that it may meet. Such reactions run where doses overlap, and are only analogues of those on a surface. The reaction was listed by rule, so the same pair may react faster in another way, and its molecules may never have been made. Each is taken as a monomer, though some, such as BH3 and many of Al's, dimerise. Formulas show which atoms are joined, and no multiple bonds.", "method": {"program": "PySCF 2.15.1, in Gaussian basis sets with density fitting. Elements beyond Kr have scalar-relativistic core potentials, and lighter ones no relativity.", "search": "The learned potential OrbMol-v2 searched each molecule's shapes, conformers and spins. It sought the path from random guesses with the bonds half made, and by drawing the free molecules together, and followed each saddle down on both sides. Isomers of one complex are taken to interconvert freely.", "structures": "The lowest few forms of each molecule and the lowest path's saddles were relaxed in ωB97X-D3(BJ), in def2-TZVP with def2-SVP on C and H. So were that path's intermediates, and the reactants' complex and the deepest one where the potential binds them by over 34 kJ/mol, in one whole spin. That functional also gave the harmonic vibrations (by finite differences), the dipoles, the Mayer bond orders and the Hirshfeld charges, whose free atoms are spherical, spin-restricted Hartree–Fock ones.", "energies": "Single points on those structures in def2-TZVPD, with no counterpoise correction. ωB97M-V is the main method, and each molecule has the spin that is lowest in it. Open shells are unrestricted, and so is a singlet saddle, pair's complex or molecule with a partly filled d shell, where ωB97X-D3(BJ) finds that lower. Those states were tested for stability only in that functional, from which the others start. The d⁰ molecules of Cr, Ru and Os were tested too, unless a doubt says otherwise, but are taken as open shells only where all four functionals prefer that by 8 kJ/mol or more, since exact exchange favours it. Other singlet molecules are restricted and untested. r²SCAN has no exact exchange, and usually puts barriers too low. Spin–orbit coupling is left out, but for the levels of free O, OH and halogen atoms, which are from separate first-order PBE0 runs in our DFT code.", "thermal_terms": "Ideal gases at 1 bar, of rigid rotors with unscaled harmonic vibrations, each in one conformer. The entropy of modes under about 100 cm⁻¹ is damped by Grimme's formula. All the methods share these terms.", "rates": "Transition-state theory from the free reactants over each saddle, with Eckart's tunnelling. That is in series with their meeting, as hard spheres 5 Å across, and with the products' parting, by detailed balance with such a meeting (or for a single product, with its falling apart at kT/h). They're forward rates, in the limit of high pressure, with any complex in a steady state. An error of 10 kJ/mol changes one eightfold at 300 °C. The shared entropies' error can be tenfold too, and isn't in the spread."}, "known_errors": ["Against measurements on small molecules, ωB97M-V missed three of our five marks. Its reaction enthalpies are off by 7 kJ/mol on average (8%) in 27 cases with no transition metal, which passed, and by 20 (24%) in 14 with one, which missed. Its 16 rates of abstraction are off threefold on average, which passed. Its 12 other rates are off twentyfold, and their changes between like cases by 106%, which missed. The worst are its only two of transition metals: Ti(NMe2)4 with NH3 is ten million times too slow, for no known reason, and Fe(CO)4 with H2, which changes spin, 20,000 times too fast. Its 20 activation energies are off by 7 kJ/mol (42%), which missed. In that order CCSD(T), which lacks that Ti case, is off by 6%, 16%, elevenfold, eightfold and 21%. Four more cases have no calculated rate. Nearly all the rates are of silanes and germanes, and none is of Mo, W, Ru, Rh or Ir, nor of an exchange between centres, a silylation, an addition to an oxo or a transfer of O.", "In 47 random cases with a rate, most of them small, a separate search from other random starts gave one over ten times higher in 1 (2%), by 300,000 times, and over ten times lower in 2.", "DFT refines only the potential's lowest saddle for a stage, unless that fails. "], "molecules": {"WH2Cp2": {"spin": "singlet", "reacting_bonds": ["W–H 1.70 Å, order 0.90"], "charges_e": ["W +0.17"], "dipole_D": 1.55, "symmetry_number": 2}, "OH": {"spin": "doublet", "dipole_D": 1.75, "symmetry_number": 1}, "WHCp2": {"spin": "doublet", "charges_e": ["W +0.20"], "dipole_D": 1.03, "symmetry_number": 2}, "H2O": {"spin": "singlet", "reacting_bonds": ["O–H 0.96 Å, order 1.00"], "dipole_D": 2.05, "symmetry_number": 2}}, "reaction_enthalpy_at_298_K_kJ_mol": {"ωB97M-V": -186.9, "PW6B95-D3(BJ)": -181.1, "PBE0-D3(BJ)": -181.9, "r²SCAN-D4": -177.4, "range": "9.5 kJ/mol, 5% of their mean size", "signs": "agree"}, "of_which_zero_point_kJ_mol": 7.5, "reaction_entropy_at_298_K_J_mol_K": 15.5, "ωB97M-V_reaction_free_energy_at_1_bar_kJ_mol": {"100 °C": -192.4, "200 °C": -193.6, "300 °C": -194.7, "400 °C": -195.6}, "paths": [{"whole_spin": "doublet", "tries": 224, "path": "The lowest that one search found. A lower one may exist.", "another_search": "Those tries were in two searches, of which the other gave a path that DFT didn't confirm whole.", "stages": [{"imaginary_mode_cm-1": "696i", "enthalpy_over_the_free_reactants_at_298_K_kJ_mol": {"ωB97M-V": -49.0, "PW6B95-D3(BJ)": -57.4, "PBE0-D3(BJ)": -54.2, "r²SCAN-D4": -71.0, "range": "22.0 kJ/mol, 38% of their mean size", "signs": "agree"}, "of_which_zero_point_kJ_mol": 4.8, "entropy_at_298_K_J_mol_K": -121.8, "parting": ["W–H 1.73 Å, order 0.67"], "forming": ["O–H 1.67 Å, order 0.23"], "other_bonds_between_the_two": ["W–O 2.78 Å, order 0.40"], "charge_on_the_first_reactants_atoms_e": 0.28, "spin_on_them": 0.55, "structure_Å": "W 0.00 0.00 0.00; C 0.62 1.75 -1.45; H 0.40 2.80 -1.24; C -0.22 0.85 -2.15; H -1.19 1.09 -2.58; C 0.42 -0.43 -2.20; H 0.01 -1.32 -2.66; C 1.66 -0.30 -1.50; H 2.40 -1.08 -1.38; C 1.78 1.05 -1.03; H 2.62 1.47 -0.47; C 0.96 -1.66 1.19; H 1.83 -2.19 0.83; C 0.98 -0.48 2.02; H 1.87 0.03 2.39; C -0.36 -0.14 2.32; H -0.68 0.71 2.92; C -1.22 -1.06 1.66; H -2.31 -1.05 1.65; C -0.41 -2.01 0.96; H -0.79 -2.84 0.36; H -0.50 1.49 0.62; H -1.69 0.12 -0.32; O -2.23 -1.26 -1.09; H -2.77 -0.64 -1.60"}], "lowest_complexes_found": [{"what": "the products' complex", "enthalpy_over_the_free_reactants_at_298_K_kJ_mol": {"ωB97M-V": -210.9, "PW6B95-D3(BJ)": -203.8, "PBE0-D3(BJ)": -206.9, "r²SCAN-D4": -202.1, "range": "8.8 kJ/mol, 4% of their mean size", "signs": "agree"}, "entropy_at_298_K_J_mol_K": -101.2, "parting": ["W–H 2.73 Å, order 0.00"], "forming": ["O–H 0.98 Å, order 1.01"], "charge_on_the_first_reactants_atoms_e": 0.19, "spin_on_them": 1.0}, {"what": "the reactants' complex", "enthalpy_over_the_free_reactants_at_298_K_kJ_mol": {"ωB97M-V": -122.1, "PW6B95-D3(BJ)": -121.1, "PBE0-D3(BJ)": -125.0, "r²SCAN-D4": -152.7, "range": "31.6 kJ/mol, 24% of their mean size", "signs": "agree"}, "entropy_at_298_K_J_mol_K": -120.3, "parting": ["W–H 1.69 Å, order 0.91"], "forming": ["O–H 2.56 Å, order 0.00"], "other_bonds_between_the_two": ["W–O 1.95 Å, order 1.11"], "charge_on_the_first_reactants_atoms_e": 0.23, "spin_on_them": 0.91}]}], "rates": {"°C": [100, 200, 300, 400], "log10_rate_constant_cm3_per_molecule_and_s": {"ωB97M-V": [-9.3, -9.2, -9.2, -9.2], "PW6B95-D3(BJ)": [-9.3, -9.2, -9.2, -9.2], "PBE0-D3(BJ)": [-9.3, -9.2, -9.2, -9.2], "r²SCAN-D4": [-9.3, -9.2, -9.2, -9.1], "range": [0.0, 0.0, 0.0, 0.1]}, "ωB97M-V_log10_chance_per_collision": [0.0, 0.0, 0.0, -0.1], "ωB97M-V_limited_at_300_°C_by": "the reactants' meeting, so this is only a ceiling, and the need to line up can make the real rate far lower", "ωB97M-V_tunnelling_factor_at_the_highest_saddle": [1.0, 1.0, 1.0, 1.0]}, "doubts": ["An open 5d shell has strong spin–orbit coupling, which is left out, and can move these energies by tens of kJ/mol.", "Some of these results are doubtful; see the notes after them."], "notes_on_the_results": {"doubts": ["Its highest saddle lies below the free reactants in electronic energy, where transition-state theory overstates the rate. No barrier was sought on the way into the complex before it."]}, "run_times": ["search over shapes, conformers and spins, with the learned potential OrbMol-v2, 4 runs (2 to 23 atoms): 9 to 240 s each on 4 vCPUs (AMD EPYC, Intel Xeon).", "ωB97X-D3(BJ) relaxations and vibrations, and single points in four functionals, in PySCF, 2 runs (22 to 23 atoms): 2,770 to 3,398 s each on 8 vCPUs (AMD EPYC, Intel Xeon).", "ωB97X-D3(BJ) relaxations and vibrations, and single points in four functionals, in PySCF, 2 runs (2 to 3 atoms): 7 to 18 s each on 4 vCPUs (AMD EPYC).", "search for a reaction's path, with the learned potential OrbMol-v2, 2 runs (25 atoms): 1,107 to 2,632 s each on 16 vCPUs (AMD EPYC).", "ωB97X-D3(BJ) single points along a path, and a saddle search from its top, in PySCF (25 atoms): 9,534 s on 8 vCPUs (Intel Xeon).", "ωB97X-D3(BJ) relaxation of a complex, its vibrations, and single points in four functionals, in PySCF, 2 runs (25 atoms): 4,786 to 5,166 s each on 8 vCPUs (AMD EPYC).", "ωB97X-D3(BJ) saddle search and vibrations, and single points in four functionals, in PySCF (25 atoms): 5,033 s on 8 vCPUs (AMD EPYC)."]}